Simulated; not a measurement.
{"material": "amorphous Ge₃₆Sb₁₆As₈Te₄₀", "family": "chalcogenide glasses", "design": {"Ge": 36, "As": 8, "Sb": 16, "Si": 0, "Ga": 0, "chalcogens": {"Te": 100}}, "nominal_atomic_percent": {"Ge": 36, "Sb": 16, "As": 8, "Te": 40.0}, "method": "One small cell of this glass, which a learned potential quenched from the melt. r²SCAN-D3 in the DFT code relaxed the atoms without spin, in a cell whose volume the potential had set, and HSE06 was run on the result. A gap lies between a cell's highest filled and lowest empty levels at Γ. The gap without tail states leaves about four orbitals per hundred atoms out of each band. The formation energy is from the elements' crystals, with no correction. The quench is many orders of magnitude faster than any real melt's, and the glass has no hydrogen or pores, so a deposited film may be denser or lighter. This composition may crystallise or unmix when it is really melted. In tests r²SCAN-D3 lowered the potential's resting cells by 20 to 75 meV/atom, so the potential's structures are approximate.", "check_against_measurements": "None of these values has been checked against measurements.", "atoms_in_the_cell": {"As": 7, "Ge": 29, "Sb": 13, "Te": 32}, "shows_crystalline_order": false, "formation_energy_ev_per_atom": 0.064, "r2scan_gap_ev": 0.551, "r2scan_gap_without_tail_states_ev": 0.887, "hse06_gap_ev": 0.76, "hse06_gap_without_tail_states_ev": 1.145, "relaxation": {"converged": true, "steps": 7, "energy_change_ev": -1.826, "largest_force_left_ev_per_angstrom": 0.053}, "structure_from_the_learned_potential": {"cubic_cell_side_angstrom": 13.562, "positions_angstrom": {"As": [[5.411, 1.748, 0.259], [7.738, 2.231, 0.986], [9.798, 9.841, 6.15], [3.604, 10.101, 10.599], [12.379, 13.066, 4.154], [5.708, 2.353, 6.042], [4.052, 2.043, 7.842]], "Ge": [[7.06, 12.015, 10.936], [12.08, 4.012, 4.76], [0.752, 2.671, 12.696], [0.238, 3.681, 2.975], [12.048, 8.058, 10.421], [12.451, 9.35, 3.422], [8.698, 2.375, 12.26], [3.896, 12.202, 5.023], [0.077, 9.544, 9.226], [5.052, 4.159, 13.146], [6.164, 10.351, 1.259], [10.237, 6.216, 7.642], [9.117, 8.395, 8.003], [11.685, 0.669, 6.21], [6.056, 9.686, 10.56], [12.199, 10.124, 7.09], [6.482, 9.204, 4.833], [10.474, 8.268, 4.372], [5.513, 4.445, 10.731], [0.02, 13.384, 9.384], [9.411, 1.07, 5.339], [5.146, 13.235, 12.227], [7.424, 6.072, 10.449], [3.502, 8.463, 12.761], [2.538, 8.441, 4.422], [11.437, 6.282, 5.491], [3.938, 4.093, 3.004], [3.667, 12.208, 9.13], [13.485, 11.002, 5.032]], "Sb": [[0.673, 9.27, 0.2], [3.861, 4.582, 8.601], [7.347, 4.922, 0.844], [7.613, 1.141, 7.458], [6.107, 4.942, 6.749], [12.936, 2.851, 7.046], [6.191, 5.442, 3.541], [10.539, 0.419, 11.949], [9.79, 9.291, 0.081], [1.968, 2.012, 6.04], [2.515, 8.331, 8.954], [1.04, 1.063, 3.171], [11.447, 1.001, 1.068]], "Te": [[2.37, 6.58, 11.177], [12.21, 3.729, 0.672], [11.175, 12.62, 8.208], [6.364, 7.926, 12.528], [2.3, 4.723, 4.995], [0.096, 11.336, 11.153], [2.117, 10.999, 3.306], [9.437, 4.936, 12.07], [0.521, 7.457, 2.513], [3.097, 0.583, 10.803], [1.758, 12.451, 7.28], [6.718, 2.06, 10.537], [6.13, 12.244, 8.0], [9.841, 9.489, 10.246], [8.696, 8.128, 2.499], [3.927, 11.607, 0.396], [12.386, 7.322, 12.914], [9.603, 12.576, 3.696], [0.006, 7.584, 6.33], [8.218, 11.821, 13.511], [2.892, 5.024, 0.763], [12.008, 5.667, 9.435], [12.462, 2.119, 10.683], [4.832, 7.907, 2.921], [4.253, 1.491, 2.662], [6.424, 11.723, 3.726], [9.653, 3.31, 4.008], [0.583, 0.2, 0.358], [8.503, 4.315, 8.164], [6.519, 8.056, 8.406], [11.88, 10.836, 1.292], [4.169, 9.793, 6.331]]}}, "structure_relaxed_by_dft": {"cubic_cell_side_angstrom": 13.562, "positions_angstrom": {"As": [[5.417, 1.777, 0.195], [7.662, 2.252, 1.129], [9.995, 9.851, 6.274], [3.691, 10.111, 10.665], [12.328, 13.188, 4.139], [5.596, 2.603, 5.957], [4.038, 2.184, 7.84]], "Ge": [[7.143, 12.116, 10.989], [12.119, 3.922, 4.605], [0.71, 2.576, 12.709], [0.359, 3.685, 2.828], [12.194, 8.019, 10.287], [12.335, 9.359, 3.411], [8.713, 2.41, 12.407], [3.839, 12.245, 5.205], [0.165, 9.657, 9.215], [5.001, 4.208, 13.135], [6.357, 10.329, 1.351], [10.285, 6.113, 7.602], [9.266, 8.319, 8.027], [11.611, 0.7, 6.245], [6.156, 9.71, 10.589], [12.434, 10.056, 7.012], [6.357, 9.17, 4.946], [10.45, 8.226, 4.436], [5.725, 4.414, 10.766], [0.078, 13.445, 9.516], [9.328, 0.995, 5.316], [5.064, 13.164, 12.283], [7.615, 6.104, 10.55], [3.52, 8.634, 12.769], [2.49, 8.183, 4.452], [11.476, 6.208, 5.434], [3.912, 4.155, 2.999], [3.727, 12.344, 9.006], [13.371, 11.083, 4.882]], "Sb": [[0.698, 9.153, 0.26], [3.983, 4.716, 8.772], [7.254, 4.91, 0.841], [7.53, 1.299, 7.276], [6.069, 5.187, 6.767], [12.894, 2.9, 7.002], [6.187, 5.408, 3.459], [10.42, 0.382, 11.943], [9.646, 8.919, 0.026], [1.976, 2.099, 6.072], [2.583, 8.347, 9.011], [1.031, 0.963, 3.226], [11.329, 0.865, 1.12]], "Te": [[2.154, 6.71, 11.255], [12.194, 3.544, 0.734], [11.287, 12.667, 8.258], [6.352, 7.892, 12.566], [2.597, 4.972, 5.096], [13.344, 11.309, 11.212], [1.981, 10.898, 3.406], [9.585, 4.825, 11.889], [0.32, 7.392, 2.521], [3.041, 0.646, 10.922], [1.778, 12.812, 7.006], [6.792, 2.003, 10.656], [6.196, 12.399, 7.468], [9.933, 9.401, 10.278], [8.65, 8.086, 2.613], [4.07, 11.534, 0.528], [12.374, 7.306, 12.808], [9.459, 12.424, 3.76], [13.541, 7.531, 6.369], [8.215, 11.71, 13.463], [2.776, 4.905, 0.74], [12.096, 5.59, 9.377], [12.349, 2.038, 10.743], [4.887, 7.882, 2.86], [4.199, 1.521, 2.524], [6.558, 11.706, 3.748], [9.627, 3.241, 3.973], [0.474, 0.128, 0.438], [8.412, 4.408, 8.209], [6.656, 8.349, 8.25], [11.724, 10.641, 1.156], [4.086, 9.805, 6.35]]}}, "run_times": ["a learned potential's quench at 0.5 K/ps in LAMMPS, 4 melts to a run, 4 runs (400 atoms): 4,789 to 5,182 s each on 4 vCPUs (Intel Xeon).", "a learned potential's quench of 6 small cells in LAMMPS (81 atoms): 372 s on 4 vCPUs (AMD EPYC).", "r²SCAN-D3 relaxation, 6 runs (77 to 82 atoms): 69 to 229 s each on 16 vCPUs (AMD EPYC, Intel Xeon).", "r²SCAN-D3 single point, 6 runs (77 to 82 atoms): 14 to 19 s each on 16 vCPUs (AMD EPYC, Intel Xeon).", "HSE06 single point, 6 runs (77 to 82 atoms): 27 to 52 s each on 16 vCPUs (AMD EPYC)."]}